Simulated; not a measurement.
{"material": "P6₃/mmc Ti₃Al(0001) on I4/mcm TlInSe₂(110)", "family": "metals on semiconductors and insulators", "design": {"substrate": "TlInSe2", "film": "Ti3Al", "fit": 1}, "method": "One abrupt interface between two stoichiometric slabs in vacuum, at 0 K, with the film strained to the substrate. Indices are on the axes of each space group's standard setting. Each crystal was relaxed beforehand in r²SCAN+rVV10 in VASP. The learned potential PET-MAD ranked its faces and endings, and with D3 chose the arrangement, and but for magnetic metals and some other magnets set the film's thinning and inner displacements and each slab's far face, which DFT holds as they are. r²SCAN+rVV10 in our DFT code (PAW, 480 eV, dipole correction) relaxed up to 6 Å on each side of the interface, and the same atoms of each slab alone, for up to three pairs of endings. The values are those of the pair with the highest work of separation less the cost of its two cuts, which is the potential's less what the bare slabs gain in DFT. Band edges are those of the unstrained bulk crystals in HSE06, plus any spin–orbit shift from r²SCAN in VASP, lined up by the atoms' potentials in each slab's middle, and followed to the interface along any field there.", "check_against_measurements": {"summary": "The barriers were compared with published measurements on 249 pairs, whatever face was measured and with a pair's two barriers related by its measured gap, and were 0.45 eV off for electrons and 0.53 for holes (root mean square), with the largest misses on wide gaps. Their differences between two substrates under one metal beat predicting none, though for electrons only narrowly without the gaps of over 5 eV, but those between two metals on one substrate didn't: they were 0.44 eV off against 0.38, though 70% of those measured at 0.2 eV or more had the right sign. The works were compared with those of 62 pairs, mostly from liquid drops on ceramics or glass and then raised by 28% (the median by which the solid metals' calculated surface energies exceed their liquids' measured surface tensions), and were 0.76 J/m² too high on average, most of all on nitrides, SiC and diamond, and their differences were worse than predicting none (1.04 against 0.54 J/m²). The dipole is unchecked. Where two metals' barriers were calculated to differ by 0.65 eV or more, the measured difference was typically a third of that, so a ranking of metals is the calculation's, and may not hold in real contacts. The 25 electron barriers that were calculated at 0.6 eV or less, with 1.5 eV or more for holes, were 0.5 eV too low on average. About a fifth of the library was added after this comparison: most of its magnets, ordered alloys and semimetals, every crystal of over 24 atoms, and those with Pr, Nd or a noble gas. Eleven electron barriers with those metals, seven of them Cr's, were then 0.77 eV off, or 0.43 without Cr on BN, which was 2.2 eV too low. Three more were stopped unfinished.", "properties": {"electron barrier": {"bar": "missed, with an error in a change of substrate of 0.63 eV, against a bar of 0.40 and 1.31 for predicting no change", "least_change_taken_as_resolved": "0.65 eV"}, "hole barrier": {"bar": "missed, with an error in a change of substrate of 0.80 eV, against a bar of 0.40 and 1.71 for predicting no change", "least_change_taken_as_resolved": "0.8 eV"}}, "failed": {"a barrier's change between two metals on one substrate": "an error of 0.44 eV, against a bar of 0.40 and 0.38 for predicting no change", "work of separation": "an error in a change of 1.04 J/m², against a bar of 0.45 and 0.54 for predicting no change"}}, "warnings": ["Nothing tests how far the two crystals would react in time, or whether this interface could be grown. Other faces, endings or oxygen contents can give very different values."], "caution": "Some of these results are doubtful; see the notes after them.", "substrate": {"formula": "TlInSe2", "space_group": "I4/mcm", "lattice_lengths_A": [8.07, 8.07, 6.866], "face": "(110)", "cells_in_the_ending": 1, "outer_planes_before_relaxing": "Tl, Se at 0.9 Å, In₂Se₂ at 2.9 Å (the cut goes through a plane of Tl₂, and leaves it partly filled, with Tl)", "on_the_relaxed_bare_face": "each element's outermost atom lies at a depth of 0.0 Å for Tl, 0.5 Å for Se and 2.5 Å for In", "r2scan_rvv10_gap_without_spin_orbit_coupling_eV": 0.93, "spin_orbit_coupling_included": true, "bare_ionisation_energy_eV": 4.58}, "film": {"formula": "Ti3Al", "space_group": "P6_3/mmc", "lattice_lengths_A": [5.74, 5.74, 4.624], "face": "(0001)", "cells_in_the_ending": 1, "outer_planes_before_relaxing": "Ti₃Al, Ti₃Al at 2.3 Å", "on_the_relaxed_bare_face": "each element's outermost atom lies at a depth of 0.0 Å for Al and 0.1 Å for Ti", "note": "The lattice lengths are the unstrained crystal's, and the bare levels the strained film's.", "bare_work_function_eV": 4.32}, "fit": "4 cells of Ti₃Al(0001) on 3 of TlInSe₂(110), with [2-1-10] along [1-10], in 117.5 Å² and 176 atoms; the film is strained by +3.6% and −0.6% in the plane and −0.8% along its normal", "values": {"hole_barrier_eV": 0.43, "work_of_separation_J_per_m2": 1.66, "shortest_distance_across_A": 2.45, "interface_dipole_eV": 0.17}, "standard_errors": {}, "definitions": {"hole_barrier_eV": "The Fermi level less the substrate's valence edge.", "work_of_separation_J_per_m2": "The energy to part the interface into two relaxed slabs, with the film still strained.", "shortest_distance_across_A": "The shortest distance between an atom of the substrate and one of the film.", "interface_dipole_eV": "How far joining raises the film's levels against the substrate's, from where a common vacuum level puts them."}, "search": ["the learned potential PET-MAD, with D3's dispersion, relaxed 32 placings, and has a work of separation of 1.52 J/m² for this one", "TlInSe₂ ends, before relaxing and in one cell of its face, in Tl, Se at 0.9 Å, In₂Se₂ at 2.9 Å (the cut goes through a plane of Tl₂, and leaves it partly filled, with Tl)", "Ti₃Al ends, before relaxing and in one cell of its face, in Ti₃Al, Ti₃Al at 2.3 Å"], "bonding": "shortest distance across 2.45 Å (Ti–Se, the film's atom first); contacts within 1.17 times their covalent radii and 0.7 Å of both atoms' shortest: Ti–Se 7.7 per nm² at 2.45–2.74 Å, Ti–Tl 6.0 per nm² at 2.79–3.42 Å, Al–Tl 0.9 per nm² at 2.81 Å, Al–In 1.7 per nm² at 2.85–2.94 Å, Ti–In 7.7 per nm² at 2.89–3.49 Å", "structure": {"cell_A": [[-9.779, 5.884, 0.0], [-0.42, -11.767, 0.0], [0.0, 0.0, 46.08]], "symbols": "Tl Se In In Se Se Se Tl Tl Se In In Se Se Se Tl Tl Se In In Se Se Se Tl Tl Se In In Se Se Se Tl Tl Se In In Se Se Se Tl Tl Se In In Se Se Se Tl Tl Se In In Se Se Se Tl Tl Se In In Se Se Se Tl Tl Se In In Se Se Se Tl Tl Se In In Se Se Se Tl Tl Se In In Se Se Se Tl Tl Se In In Se Se Se Tl Ti Ti Ti Al Ti Ti Ti Al Ti Ti Ti Al Ti Ti Ti Al Ti Ti Ti Al Ti Ti Ti Al Ti Ti Ti Al Ti Ti Ti Al Ti Ti Ti Al Ti Ti Ti Al Ti Ti Ti Al Ti Ti Ti Al Ti Ti Ti Al Ti Ti Ti Al Ti Ti Ti Al Ti Ti Ti Al Ti Ti Ti Al Ti Ti Ti Al Ti Ti Ti Al Ti Ti Ti Al", "substrate_atoms": 96, "positions_from_the_learned_potential_A": [[-0.9, -1.53, 6.58], [-9.1, 1.46, 7.09], [-0.29, -5.82, 9.06], [-5.03, -3.01, 9.06], [-5.94, -0.54, 9.09], [-2.5, -2.42, 9.1], [-9.11, 1.46, 11.06], [-2.65, -4.41, 11.96], [-0.88, -1.47, 11.96], [-4.21, -1.47, 12.83], [-5.1, -2.94, 14.81], [-0.21, -5.88, 14.81], [-1.02, -3.39, 14.81], [-7.41, 0.45, 14.81], [-4.21, -1.47, 16.79], [-0.88, -1.47, 17.66], [-2.65, -4.41, 17.66], [-9.1, 1.47, 18.53], [-0.21, -5.88, 20.52], [-8.22, 2.94, 20.52], [-5.91, -0.45, 20.52], [-2.52, -2.49, 20.52], [-9.1, 1.47, 22.5], [-2.65, -4.41, 23.37], [-0.88, -1.47, 23.37], [-4.02, -1.11, 24.86], [-5.31, -2.93, 25.97], [-9.63, 0.32, 27.73], [-1.21, -3.66, 26.03], [-7.41, 0.77, 26.23], [-4.62, -2.09, 28.51], [-2.88, -4.74, 28.07], [-4.44, -7.41, 6.58], [-2.44, 1.46, 7.09], [-3.41, 0.06, 9.06], [-8.15, 2.87, 9.06], [-9.06, 5.35, 9.09], [-6.04, -8.3, 9.1], [-2.45, 1.46, 11.06], [-5.77, 1.47, 11.96], [-4.42, -7.35, 11.96], [-7.33, 4.41, 12.83], [-8.22, 2.94, 14.81], [-3.33, 0.0, 14.81], [-4.14, 2.49, 14.81], [-0.75, 0.45, 14.81], [-7.75, -7.35, 16.79], [-4.42, -7.35, 17.66], [-5.77, 1.47, 17.66], [-2.44, 1.47, 18.53], [-3.33, 0.0, 20.52], [-1.98, -8.83, 20.52], [-9.03, 5.43, 20.52], [-5.64, 3.39, 20.52], [-2.86, -10.3, 22.5], [-5.77, 1.47, 23.37], [-4.42, -7.35, 23.37], [-7.35, -7.29, 24.6], [-8.61, 3.1, 25.83], [-2.78, 0.09, 27.25], [-4.15, -9.42, 25.96], [-0.52, 0.07, 25.92], [-8.46, 3.99, 28.46], [-5.66, 2.08, 27.88], [-7.56, -1.53, 6.58], [-5.98, -4.42, 7.09], [-6.95, -5.82, 9.06], [-1.91, -8.9, 9.06], [-2.82, -6.42, 9.09], [-9.16, -2.42, 9.1], [-5.99, -4.42, 11.06], [-9.31, -4.41, 11.96], [-7.54, -1.47, 11.96], [-1.09, -7.35, 12.83], [-1.98, -8.83, 14.81], [-6.87, -5.88, 14.81], [-7.68, -3.39, 14.81], [-4.29, -5.43, 14.81], [-1.09, -7.35, 16.79], [-7.54, -1.47, 17.66], [-9.31, -4.41, 17.66], [-5.98, -4.41, 18.53], [-6.87, -5.88, 20.52], [-5.1, -2.94, 20.52], [-2.79, -6.33, 20.52], [-9.18, -2.49, 20.52], [-5.98, -4.41, 22.5], [-9.31, -4.41, 23.37], [-7.54, -1.47, 23.37], [-0.87, -7.59, 26.27], [-2.89, -8.04, 27.84], [-6.41, -6.31, 27.23], [-7.58, -4.09, 26.06], [-4.22, -5.38, 25.88], [-7.92, -1.84, 28.6], [-9.81, -4.11, 27.79], [-3.71, -0.36, 39.39], [-4.05, -9.38, 39.4], [-1.75, -10.77, 39.4], [-6.23, 0.99, 39.5], [-5.4, 2.38, 37.19], [-5.47, -0.5, 37.2], [-7.91, 0.96, 37.2], [-2.9, 0.99, 37.14], [-3.74, -0.4, 34.87], [-4.08, -9.3, 34.87], [-1.67, -10.75, 34.87], [-6.23, 0.99, 34.87], [-5.41, 2.43, 32.55], [-5.42, -0.46, 32.58], [-7.91, 0.98, 32.63], [-2.93, 1.0, 32.53], [-3.71, -0.37, 30.19], [-4.13, -9.26, 30.27], [-1.74, -10.72, 30.24], [-6.26, 0.98, 30.43], [-8.6, 2.58, 39.39], [-8.94, -6.44, 39.4], [-6.64, -7.83, 39.4], [-1.34, -1.95, 39.5], [-0.51, -0.56, 37.19], [-0.58, -3.44, 37.2], [-3.02, -1.98, 37.2], [-7.79, 3.93, 37.14], [-8.62, 2.54, 34.87], [-8.97, -6.36, 34.87], [-6.55, -7.81, 34.87], [-1.34, -1.95, 34.87], [-0.54, -0.53, 32.55], [-0.61, -3.42, 32.58], [-3.03, -1.94, 32.56], [-7.81, 3.94, 32.54], [-8.67, 2.46, 30.35], [-8.99, -6.22, 30.35], [-6.66, -7.71, 30.07], [-1.35, -1.94, 30.33], [-3.92, -6.25, 39.39], [-3.84, -3.5, 39.4], [-1.54, -4.88, 39.4], [-6.44, -4.89, 39.5], [-5.61, -3.5, 37.19], [-5.68, -6.38, 37.2], [-8.12, -4.92, 37.2], [-3.11, -4.9, 37.14], [-3.94, -6.28, 34.87], [-3.88, -3.42, 34.87], [-1.46, -4.87, 34.87], [-6.44, -4.89, 34.87], [-5.6, -3.53, 32.61], [-5.69, -6.4, 32.53], [-8.08, -4.92, 32.61], [-3.12, -4.93, 32.61], [-3.97, -6.35, 30.31], [-3.83, -3.46, 30.44], [-1.41, -4.9, 30.41], [-6.44, -4.87, 30.32], [-8.81, -3.31, 39.39], [-8.73, -0.55, 39.4], [-6.43, -1.94, 39.4], [-1.55, -7.83, 39.5], [-0.72, -6.44, 37.19], [-0.79, -9.32, 37.2], [-3.23, -7.86, 37.2], [-8.0, -1.95, 37.14], [-8.83, -3.34, 34.87], [-8.76, -0.48, 34.87], [-6.34, -1.93, 34.87], [-1.55, -7.83, 34.87], [-0.73, -6.46, 32.64], [-0.82, -9.37, 32.56], [-3.23, -7.88, 32.57], [-7.99, -1.95, 32.63], [-8.84, -3.31, 30.41], [-8.78, -0.46, 30.46], [-6.29, -1.93, 30.42], [-1.54, -7.81, 30.4]], "relaxed_positions_A": [[-0.9, -1.53, 6.58], [-9.1, 1.46, 7.09], [-0.29, -5.82, 9.06], [-5.03, -3.01, 9.06], [-5.94, -0.54, 9.09], [-2.5, -2.42, 9.1], [-9.11, 1.46, 11.06], [-2.65, -4.41, 11.96], [-0.88, -1.47, 11.96], [-4.21, -1.47, 12.83], [-5.1, -2.94, 14.81], [-0.21, -5.88, 14.81], [-1.02, -3.39, 14.81], [-7.41, 0.45, 14.81], [-4.21, -1.47, 16.79], [-0.88, -1.47, 17.66], [-2.65, -4.41, 17.66], [-9.1, 1.47, 18.53], [-0.21, -5.88, 20.52], [-8.22, 2.94, 20.52], [-5.91, -0.45, 20.52], [-2.52, -2.49, 20.52], [-9.1, 1.47, 22.5], [-2.65, -4.41, 23.37], [-0.88, -1.47, 23.37], [-4.31, -1.58, 24.31], [-5.29, -3.17, 25.91], [-9.47, 0.3, 27.71], [-0.97, -3.85, 25.87], [-7.26, 0.94, 26.28], [-4.52, -1.86, 28.41], [-2.5, -4.08, 28.05], [-4.44, -7.41, 6.58], [-2.44, 1.46, 7.09], [-3.41, 0.06, 9.06], [-8.15, 2.87, 9.06], [-9.06, 5.35, 9.09], [-6.04, -8.3, 9.1], [-2.45, 1.46, 11.06], [-5.77, 1.47, 11.96], [-4.42, -7.35, 11.96], [-7.33, 4.41, 12.83], [-8.22, 2.94, 14.81], [-3.33, 0.0, 14.81], [-4.14, 2.49, 14.81], [-0.75, 0.45, 14.81], [-7.75, -7.35, 16.79], [-4.42, -7.35, 17.66], [-5.77, 1.47, 17.66], [-2.44, 1.47, 18.53], [-3.33, 0.0, 20.52], [-1.98, -8.83, 20.52], [-9.03, 5.43, 20.52], [-5.64, 3.39, 20.52], [-2.86, -10.3, 22.5], [-5.77, 1.47, 23.37], [-4.42, -7.35, 23.37], [-7.71, -7.36, 23.95], [-8.49, 3.32, 25.84], [-2.56, 0.4, 27.76], [-4.06, -9.51, 26.11], [-0.62, -0.08, 26.09], [-8.19, 4.06, 28.47], [-5.59, 2.18, 28.0], [-7.56, -1.53, 6.58], [-5.98, -4.42, 7.09], [-6.95, -5.82, 9.06], [-1.91, -8.9, 9.06], [-2.82, -6.42, 9.09], [-9.16, -2.42, 9.1], [-5.99, -4.42, 11.06], [-9.31, -4.41, 11.96], [-7.54, -1.47, 11.96], [-1.09, -7.35, 12.83], [-1.98, -8.83, 14.81], [-6.87, -5.88, 14.81], [-7.68, -3.39, 14.81], [-4.29, -5.43, 14.81], [-1.09, -7.35, 16.79], [-7.54, -1.47, 17.66], [-9.31, -4.41, 17.66], [-5.98, -4.41, 18.53], [-6.87, -5.88, 20.52], [-5.1, -2.94, 20.52], [-2.79, -6.33, 20.52], [-9.18, -2.49, 20.52], [-5.98, -4.41, 22.5], [-9.31, -4.41, 23.37], [-7.54, -1.47, 23.37], [-0.66, -7.69, 26.28], [-2.81, -7.78, 27.78], [-6.06, -6.07, 27.92], [-7.44, -4.52, 26.24], [-4.04, -5.64, 26.18], [-7.78, -1.85, 28.58], [-9.72, -4.16, 27.87], [-3.66, -0.3, 39.45], [-3.99, -9.31, 39.46], [-1.69, -10.7, 39.47], [-6.17, 1.06, 39.57], [-5.34, 2.45, 37.26], [-5.41, -0.43, 37.26], [-7.85, 1.03, 37.26], [-2.85, 1.05, 37.2], [-3.68, -0.33, 34.94], [-4.03, -9.24, 34.94], [-1.61, -10.69, 34.94], [-6.17, 1.06, 34.94], [-5.32, 2.48, 32.62], [-5.39, -0.41, 32.65], [-7.86, 1.05, 32.64], [-2.85, 1.07, 32.63], [-3.65, -0.29, 30.35], [-4.03, -9.23, 30.31], [-1.63, -10.67, 30.38], [-6.18, 1.05, 30.51], [-8.55, 2.64, 39.45], [-8.88, -6.37, 39.46], [-6.58, -7.76, 39.47], [-1.28, -1.88, 39.57], [-0.45, -0.49, 37.26], [-0.52, -3.37, 37.26], [-2.96, -1.91, 37.26], [-7.74, 4.0, 37.2], [-8.57, 2.61, 34.94], [-8.92, -6.3, 34.94], [-6.5, -7.75, 34.94], [-1.28, -1.88, 34.94], [-0.47, -0.47, 32.61], [-0.53, -3.37, 32.62], [-2.98, -1.9, 32.61], [-7.74, 4.0, 32.63], [-8.6, 2.55, 30.39], [-8.93, -6.19, 30.41], [-6.55, -7.73, 30.28], [-1.29, -1.88, 30.4], [-3.87, -6.18, 39.45], [-3.78, -3.43, 39.46], [-1.48, -4.82, 39.47], [-6.38, -4.83, 39.57], [-5.55, -3.43, 37.26], [-5.62, -6.32, 37.26], [-8.06, -4.85, 37.26], [-3.06, -4.83, 37.2], [-3.89, -6.22, 34.94], [-3.82, -3.35, 34.94], [-1.4, -4.8, 34.94], [-6.38, -4.82, 34.94], [-5.54, -3.45, 32.67], [-5.59, -6.33, 32.61], [-8.05, -4.86, 32.64], [-3.05, -4.85, 32.65], [-3.89, -6.22, 30.32], [-3.78, -3.38, 30.43], [-1.34, -4.84, 30.47], [-6.36, -4.8, 30.46], [-8.76, -3.24, 39.45], [-8.67, -0.49, 39.46], [-6.37, -1.88, 39.47], [-1.49, -7.77, 39.57], [-0.66, -6.38, 37.26], [-0.73, -9.26, 37.26], [-3.17, -7.8, 37.26], [-7.95, -1.89, 37.2], [-8.78, -3.28, 34.94], [-8.71, -0.41, 34.94], [-6.29, -1.86, 34.94], [-1.49, -7.77, 34.94], [-0.64, -6.39, 32.64], [-0.73, -9.29, 32.62], [-3.17, -7.79, 32.59], [-7.92, -1.88, 32.68], [-8.75, -3.26, 30.45], [-8.68, -0.43, 30.45], [-6.2, -1.86, 30.45], [-1.48, -7.76, 30.41]], "largest_force_eV_per_A": 0.051}, "notes_on_the_results": {"known_limit": "Against measurements of liquid metals on crystals with a gap, this method's works of separation did worse than predicting no change. They are those of ideal, clean faces, and can be many times the measured ones, above all on diamond, SiC and nitrides. ", "warnings": ["TlInSe₂'s bare levels, and so the dipole, are those of its partly filled plane, and may be far from a real surface's. So may the line-up, where the crystals hardly bond.", "The joined cell has rearranged, moving an atom of Se in TlInSe₂ by 3.1 Å, and another search could end elsewhere.", "The crystals have begun to react or mix, and the values include that. These atoms have lost at least half of their shortest bonds to their own crystal, and are bonded to the other: 1 Se of TlInSe₂ (from In to Ti)."]}, "run_times": ["structure search with the learned potential PET-MAD and D3 (176 atoms): 572 s on 16 vCPUs (AMD EPYC).", "r²SCAN+rVV10 potentials and edges of a bulk crystal in our DFT code (8 atoms): 6 s on 16 vCPUs (AMD EPYC).", "HSE06 band edges of a bulk crystal in our DFT code (8 atoms): 34 s on 16 vCPUs (Intel Xeon).", "r²SCAN+rVV10 relaxation of a slab in our DFT code, 3 runs (80 to 176 atoms): 66 to 977 s each on 16 vCPUs (AMD EPYC, Intel Xeon).", "r²SCAN+rVV10 single point of a slab in our DFT code (176 atoms): 557 s on 60 vCPUs (Intel Xeon).", "r²SCAN+rVV10 single point of a slab in our DFT code, 2 runs (80 to 96 atoms): 60 to 171 s each on 16 vCPUs (AMD EPYC, Intel Xeon)."]}